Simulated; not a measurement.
{"series": "Wet etching of Ge(GeH₃)(OH)₂–GeH₃ by F⁻", "what_changes": "the number of explicit waters", "about": "These values are gathered from the members' own records, and the series may have further members that aren't given here. A pair of members is compared in the methods that have both. The methods disagree on it if two put it in opposite orders, each by more than any stated margin, and it's otherwise too close to tell if one is within that margin. Signs are counted likewise. A percentage is null where the mean size is within the margin. Agreement between methods doesn't show that they're right.", "quantities": [{"quantity": "the free-energy barrier at 25 °C, in kJ/mol, as the largest rise from the separate reactants, their complex or an intermediate", "methods_and_checks": ["Each cluster is a free molecule, whose name gives the bond that breaks after a dash, or as atoms 1 and 2 of its SMILES, and one step's rate isn't a film's etch rate. The functionals' values are def2-TZVPD single points by PySCF 2.15.1, in SMD water unless another continuum is named, on B3LYP-D4's structures, which a learned potential proposed, and with B3LYP-D4's vibrations. Any CCSD(T) is Psi4 1.11's DLPNO, with MP2's correction to the basis limit and ωB97M-V's solvation. The separate reactants are the cluster alone, and the etchant with its waters, each at 1 mol/L but for water, which is pure. Every method's barrier is along the path whose top is the lowest found by ωB97M-V, though it may start from a minimum beside that path, and every method's highest free energy is on that same path, which needn't be the lowest by the other methods. These calculations missed their check against measurements. ωB97M-V's barriers are 13 kJ/mol (17%) off on average for molecules in water, and order 49 of 53 clearly different pairs rightly, but its differences are about as far off as the measured ones are large. Against films' etch rates it's 27 kJ/mol (30%) off for Si, Ge and their compounds, and 44 (54%) too low for metals' oxides. It orders only 24 of 35 clear pairs of films rightly, and wrongly makes nitride faster than silica in dilute HF, and Ge slower than Si in H₂O₂.", {"for": ["no further water molecules", "1 further water molecule"], "about": "The continuum alone hydrates a small ion too weakly, so with few waters the separate reactants lie too high, by tens of kJ/mol where there are none, and the levels above them are too low. The barrier can still be much higher, with so little water to carry a proton or hydrate the group that leaves."}], "members": [{"member": "no further water molecules", "note": "Associative.", "ωB97M-V": 71.8, "PBE0-D3(BJ)": 68.9, "r²SCAN-D4": 57.1, "LC-ωPBE-D3(BJ)": 79.4, "ωB97M-V in C-PCM": 73.6}, {"member": "1 further water molecule", "note": "Associative.", "ωB97M-V": 81.2, "PBE0-D3(BJ)": 82.5, "r²SCAN-D4": 71.3, "LC-ωPBE-D3(BJ)": 93.1, "ωB97M-V in C-PCM": 78.5}, {"member": "2 further water molecules", "note": "Associative.", "ωB97M-V": 106.6, "PBE0-D3(BJ)": 103.0, "r²SCAN-D4": 86.7, "LC-ωPBE-D3(BJ)": 119.0, "ωB97M-V in C-PCM": 89.3}, {"member": "3 further water molecules", "note": "Direct.", "ωB97M-V": 117.9, "PBE0-D3(BJ)": 114.9, "r²SCAN-D4": 101.5, "LC-ωPBE-D3(BJ)": 131.3, "ωB97M-V in C-PCM": 99.1}, {"member": "4 further water molecules", "note": "Associative.", "ωB97M-V": 127.7, "PBE0-D3(BJ)": 122.8, "r²SCAN-D4": 112.8, "LC-ωPBE-D3(BJ)": 144.1, "ωB97M-V in C-PCM": 107.6}, {"member": "6 further water molecules", "note": "Associative.", "ωB97M-V": 124.7, "PBE0-D3(BJ)": 117.6, "r²SCAN-D4": 113.0, "LC-ωPBE-D3(BJ)": 143.8, "ωB97M-V in C-PCM": 105.5}], "agreement": {"margin": 4.0, "all methods": {"on_each_member's_sign": {"agree": 6, "disagree": 0}, "on_each_pair's_order": {"agree": 13, "disagree": 0, "too_close_to_tell": 2}}, "PBE0-D3(BJ) against ωB97M-V": {"on_each_member's_sign": {"agree": 6, "disagree": 0}, "on_each_pair's_order": {"agree": 13, "disagree": 0, "too_close_to_tell": 2}, "mean_difference": -3.37, "mean_absolute_difference_as_percent_of_the_mean_size": 3.6, "mean_absolute_difference_in_changes_between_members_as_percent_of_their_mean_size": 11.5}, "r²SCAN-D4 against ωB97M-V": {"on_each_member's_sign": {"agree": 6, "disagree": 0}, "on_each_pair's_order": {"agree": 14, "disagree": 0, "too_close_to_tell": 1}, "mean_difference": -14.6, "mean_absolute_difference_as_percent_of_the_mean_size": 13.9, "mean_absolute_difference_in_changes_between_members_as_percent_of_their_mean_size": 15.3}, "LC-ωPBE-D3(BJ) against ωB97M-V": {"on_each_member's_sign": {"agree": 6, "disagree": 0}, "on_each_pair's_order": {"agree": 14, "disagree": 0, "too_close_to_tell": 1}, "mean_difference": 13.5, "mean_absolute_difference_as_percent_of_the_mean_size": 12.8, "mean_absolute_difference_in_changes_between_members_as_percent_of_their_mean_size": 17.1}, "ωB97M-V in C-PCM against ωB97M-V": {"on_each_member's_sign": {"agree": 6, "disagree": 0}, "on_each_pair's_order": {"agree": 14, "disagree": 0, "too_close_to_tell": 1}, "mean_difference": -12.7, "mean_absolute_difference_as_percent_of_the_mean_size": 12.7, "mean_absolute_difference_in_changes_between_members_as_percent_of_their_mean_size": 38.1}}}, {"quantity": "the path's highest free energy above the separate reactants at 25 °C, in kJ/mol", "methods_and_checks": ["Each cluster is a free molecule, whose name gives the bond that breaks after a dash, or as atoms 1 and 2 of its SMILES, and one step's rate isn't a film's etch rate. The functionals' values are def2-TZVPD single points by PySCF 2.15.1, in SMD water unless another continuum is named, on B3LYP-D4's structures, which a learned potential proposed, and with B3LYP-D4's vibrations. Any CCSD(T) is Psi4 1.11's DLPNO, with MP2's correction to the basis limit and ωB97M-V's solvation. The separate reactants are the cluster alone, and the etchant with its waters, each at 1 mol/L but for water, which is pure. Every method's barrier is along the path whose top is the lowest found by ωB97M-V, though it may start from a minimum beside that path, and every method's highest free energy is on that same path, which needn't be the lowest by the other methods. These calculations missed their check against measurements. ωB97M-V's barriers are 13 kJ/mol (17%) off on average for molecules in water, and order 49 of 53 clearly different pairs rightly, but its differences are about as far off as the measured ones are large. Against films' etch rates it's 27 kJ/mol (30%) off for Si, Ge and their compounds, and 44 (54%) too low for metals' oxides. It orders only 24 of 35 clear pairs of films rightly, and wrongly makes nitride faster than silica in dilute HF, and Ge slower than Si in H₂O₂.", {"for": ["no further water molecules", "1 further water molecule"], "about": "The continuum alone hydrates a small ion too weakly, so with few waters the separate reactants lie too high, by tens of kJ/mol where there are none, and the levels above them are too low. The barrier can still be much higher, with so little water to carry a proton or hydrate the group that leaves."}], "members": [{"member": "no further water molecules", "ωB97M-V": 46.4, "PBE0-D3(BJ)": 42.9, "r²SCAN-D4": 22.7, "LC-ωPBE-D3(BJ)": 59.1, "ωB97M-V in C-PCM": 41.5}, {"member": "1 further water molecule", "ωB97M-V": 79.9, "PBE0-D3(BJ)": 77.9, "r²SCAN-D4": 60.8, "LC-ωPBE-D3(BJ)": 93.1, "ωB97M-V in C-PCM": 70.6}, {"member": "2 further water molecules", "ωB97M-V": 106.6, "PBE0-D3(BJ)": 103.0, "r²SCAN-D4": 86.7, "LC-ωPBE-D3(BJ)": 119.0, "ωB97M-V in C-PCM": 89.3}, {"member": "3 further water molecules", "ωB97M-V": 117.9, "PBE0-D3(BJ)": 114.9, "r²SCAN-D4": 101.5, "LC-ωPBE-D3(BJ)": 131.3, "ωB97M-V in C-PCM": 99.1}, {"member": "4 further water molecules", "ωB97M-V": 127.7, "PBE0-D3(BJ)": 122.8, "r²SCAN-D4": 112.8, "LC-ωPBE-D3(BJ)": 144.1, "ωB97M-V in C-PCM": 107.6}, {"member": "6 further water molecules", "ωB97M-V": 124.7, "PBE0-D3(BJ)": 117.6, "r²SCAN-D4": 113.0, "LC-ωPBE-D3(BJ)": 143.8, "ωB97M-V in C-PCM": 105.5}], "agreement": {"margin": 4.0, "all methods": {"on_each_member's_sign": {"agree": 6, "disagree": 0}, "on_each_pair's_order": {"agree": 13, "disagree": 0, "too_close_to_tell": 2}}, "PBE0-D3(BJ) against ωB97M-V": {"on_each_member's_sign": {"agree": 6, "disagree": 0}, "on_each_pair's_order": {"agree": 13, "disagree": 0, "too_close_to_tell": 2}, "mean_difference": -4.02, "mean_absolute_difference_as_percent_of_the_mean_size": 4.0, "mean_absolute_difference_in_changes_between_members_as_percent_of_their_mean_size": 5.7}, "r²SCAN-D4 against ωB97M-V": {"on_each_member's_sign": {"agree": 6, "disagree": 0}, "on_each_pair's_order": {"agree": 14, "disagree": 0, "too_close_to_tell": 1}, "mean_difference": -17.6, "mean_absolute_difference_as_percent_of_the_mean_size": 17.5, "mean_absolute_difference_in_changes_between_members_as_percent_of_their_mean_size": 14.1}, "LC-ωPBE-D3(BJ) against ωB97M-V": {"on_each_member's_sign": {"agree": 6, "disagree": 0}, "on_each_pair's_order": {"agree": 14, "disagree": 0, "too_close_to_tell": 1}, "mean_difference": 14.5, "mean_absolute_difference_as_percent_of_the_mean_size": 14.5, "mean_absolute_difference_in_changes_between_members_as_percent_of_their_mean_size": 8.1}, "ωB97M-V in C-PCM against ωB97M-V": {"on_each_member's_sign": {"agree": 6, "disagree": 0}, "on_each_pair's_order": {"agree": 14, "disagree": 0, "too_close_to_tell": 1}, "mean_difference": -14.9, "mean_absolute_difference_as_percent_of_the_mean_size": 14.9, "mean_absolute_difference_in_changes_between_members_as_percent_of_their_mean_size": 19.4}}}]}